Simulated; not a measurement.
{"reaction": "Ru(chd)(CO)2 + Si(NH2)(OSiH3)3 → RuH(NHSi(OSiH3)3)(chd)(CO)2", "site": "Si(NH2)(OSiH3)3 stands for an amino group on oxide. The surface is silicon oxynitride.", "fragment": "Ru(chd)(CO)2 is a fragment of the precursor Ru(chd)(CO)3, and the cost of making it is left out.", "what": "Oxidative addition. It breaks H–N, and makes Ru–H and Ru–N.", "abbreviations": {"chd": "1,3-cyclohexadiene, C6H8"}, "about": "In area-selective deposition, unwanted growth often starts at a few sites or flaws of the surface that should stay bare. This is one first reaction at such a site, of a precursor, a fragment of one, an inhibitor, a co-reactant or a by-product. The second reactant is a small molecule that stands for one site of a surface, and its other groups only cap the bonds that would go on into the solid. It's free in the gas, so it lacks the solid's stiffness, crowding and neighbouring sites, and a cap that bends round and binds can set a value or a trend. Each molecule is taken as a monomer, though some dimerise, as many of Al's do. The entropies and rates are those of two free molecules, so they don't give a chance of sticking to a surface. The reaction was listed by rule, so the same pair may react faster in another way, and its molecules may never have been made. A complex may be held by a cap, and needn't be the lowest. Formulas show which atoms were joined at the start, and no multiple bonds.", "method": {"program": "PySCF 2.15.1, in Gaussian basis sets with density fitting. Elements beyond Kr have scalar-relativistic core potentials, and lighter ones no relativity.", "search": "The learned potential OrbMol-v2 searched each molecule's shapes, conformers and spins. It sought the path from random guesses with the bonds half made, and by drawing the free molecules together, and followed each saddle down on both sides. Isomers of one complex are taken to interconvert freely.", "structures": "The lowest few forms of each molecule and the lowest path's saddles were relaxed in ωB97X-D3(BJ), in def2-TZVP with def2-SVP on C and H. So were that path's intermediates, and the reactants' complex and the deepest one where the potential binds them by over 34 kJ/mol, in one whole spin. That functional also gave the harmonic vibrations (by finite differences), the dipoles, the Mayer bond orders and the Hirshfeld charges, whose free atoms are spherical, spin-restricted Hartree–Fock ones.", "energies": "Single points on those structures in def2-TZVPD, with no counterpoise correction. ωB97M-V is the main method, and each molecule has the spin that is lowest in it. Open shells are unrestricted, and so is a singlet saddle, pair's complex or molecule with a partly filled d shell, where ωB97X-D3(BJ) finds that lower. Those states were tested for stability only in that functional, from which the others start. The d⁰ molecules of Cr, Ru and Os were tested too, unless a doubt says otherwise, but are taken as open shells only where all four functionals prefer that by 8 kJ/mol or more, since exact exchange favours it. Other singlet molecules are restricted and untested. r²SCAN has no exact exchange, and usually puts barriers too low. Spin–orbit coupling is left out, but for the levels of free O, OH and halogen atoms, which are from separate first-order PBE0 runs in our DFT code.", "thermal_terms": "Ideal gases at 1 bar, of rigid rotors with unscaled harmonic vibrations, each in one conformer. The entropy of modes under about 100 cm⁻¹ is damped by Grimme's formula. All the methods share these terms.", "rates": "Transition-state theory from the free reactants over each saddle, with Eckart's tunnelling. That is in series with their meeting, as hard spheres 5 Å across, and with the products' parting, by detailed balance with such a meeting (or for a single product, with its falling apart at kT/h). They're forward rates, in the limit of high pressure, with any complex in a steady state. An error of 10 kJ/mol changes one eightfold at 300 °C. The shared entropies' error can be tenfold too, and isn't in the spread."}, "known_errors": ["Against measurements on small molecules, ωB97M-V missed three of our five marks. Its reaction enthalpies are off by 7 kJ/mol on average (8%) in 27 cases with no transition metal, which passed, and by 20 (24%) in 14 with one, which missed. Its 16 rates of abstraction are off threefold on average, which passed. Its 12 other rates are off twentyfold, and their changes between like cases by 106%, which missed. The worst are its only two of transition metals: Ti(NMe2)4 with NH3 is ten million times too slow, for no known reason, and Fe(CO)4 with H2, which changes spin, 20,000 times too fast. Its 20 activation energies are off by 7 kJ/mol (42%), which missed. In that order CCSD(T), which lacks that Ti case, is off by 6%, 16%, elevenfold, eightfold and 21%. Four more cases have no calculated rate. Nearly all the rates are of silanes and germanes, and none is of Mo, W, Ru, Rh or Ir, nor of an exchange between centres, a silylation, an addition to an oxo or a transfer of O.", "In 47 random cases with a rate, most of them small, a separate search from other random starts gave one over ten times higher in 1 (2%), by 300,000 times, and over ten times lower in 2.", "DFT refines only the potential's lowest saddle for a stage, unless that fails. ", "No site's model was checked against a measurement on a surface. So a small difference between two sites may be chance."], "molecules": {"Ru(chd)(CO)2": {"spin": "singlet", "charges_e": ["Ru +0.30"], "dipole_D": 2.56, "symmetry_number": 1}, "Si(NH2)(OSiH3)3": {"spin": "singlet", "reacting_bonds": ["H–N 1.01 Å, order 0.93"], "dipole_D": 1.16, "symmetry_number": 1}, "RuH(NHSi(OSiH3)3)(chd)(CO)2": {"spin": "singlet", "reacting_bonds": ["Ru–H 1.60 Å, order 0.76", "Ru–N 2.14 Å, order 0.58"], "charges_e": ["Ru +0.37"], "dipole_D": 5.15, "symmetry_number": 1}}, "the_parted_bond_in_the_product": "H–N 3.67 Å, order 0.02", "of_which_zero_point_kJ_mol": -0.3, "reaction_entropy_at_298_K_J_mol_K": -220.6, "paths": [{"whole_spin": "singlet", "tries": 300, "path": "The lowest found. A lower one may exist.", "stages": [{"saddle_between": "the reactants' complex and the product, by descents on the potential, whose saddle is like this one", "imaginary_mode_cm-1": "1114i", "enthalpy_over_the_free_reactants_at_298_K_kJ_mol": {"ωB97M-V": 53.7, "PW6B95-D3(BJ)": 65.9, "PBE0-D3(BJ)": 60.5, "r²SCAN-D4": 58.5, "range": "12.2 kJ/mol, 20% of their mean size", "signs": "agree"}, "of_which_zero_point_kJ_mol": -5.7, "entropy_at_298_K_J_mol_K": -221.7, "parting": ["H–N 1.57 Å, order 0.21"], "forming": ["Ru–H 1.60 Å, order 0.62", "Ru–N 2.16 Å, order 0.50"], "charge_on_the_first_reactants_atoms_e": 0.27, "structure_Å": "Ru 0.00 0.00 0.00; C -0.15 1.02 1.86; H 0.58 0.83 2.65; C -1.33 0.21 1.71; H -1.51 -0.64 2.36; C -2.11 0.48 0.55; H -2.90 -0.24 0.33; C -2.39 1.92 0.13; H -2.70 1.92 -0.93; H -3.26 2.29 0.70; C -1.17 2.82 0.35; H -1.38 3.60 1.09; H -0.90 3.34 -0.58; C 0.03 2.01 0.84; H 0.98 2.55 0.85; C 1.89 -0.23 -0.01; O 3.03 -0.34 0.02; C -0.17 0.77 -1.83; O -0.27 1.20 -2.88; N -0.42 -1.98 -0.76; H 0.37 -2.50 -1.08; H 0.01 -1.46 0.66; Si -1.91 -2.32 -1.44; O -1.76 -3.67 -2.35; Si -2.73 -4.89 -2.86; H -3.43 -4.51 -4.11; H -1.88 -6.08 -3.12; H -3.74 -5.22 -1.82; O -3.09 -2.59 -0.32; Si -3.07 -3.57 0.99; H -2.22 -4.77 0.76; H -2.56 -2.84 2.18; H -4.47 -4.01 1.27; O -2.50 -1.11 -2.36; Si -4.04 -0.64 -2.71; H -4.68 -0.01 -1.53; H -4.85 -1.81 -3.14; H -3.97 0.35 -3.82"}], "lowest_complexes_found": [{"what": "the reactants' complex", "enthalpy_over_the_free_reactants_at_298_K_kJ_mol": {"ωB97M-V": -131.3, "PW6B95-D3(BJ)": -117.9, "PBE0-D3(BJ)": -130.1, "r²SCAN-D4": -123.0, "range": "13.4 kJ/mol, 11% of their mean size", "signs": "agree"}, "entropy_at_298_K_J_mol_K": -225.2, "parting": ["H–N 1.01 Å, order 0.93"], "forming": ["Ru–H 5.06 Å, order 0.00", "Ru–N 4.57 Å, order 0.02"], "other_bonds_between_the_two": ["Ru–Si 2.39 Å, order 0.73", "Ru–H 1.64 Å, order 0.56"], "charge_on_the_first_reactants_atoms_e": 0.2}]}], "rates": {"°C": [100, 200, 300, 400], "log10_rate_constant_cm3_per_molecule_and_s": {"ωB97M-V": [-25.2, -23.7, -22.7, -21.9], "PW6B95-D3(BJ)": [-26.9, -25.1, -23.8, -22.8], "PBE0-D3(BJ)": [-26.2, -24.5, -23.3, -22.4], "r²SCAN-D4": [-25.9, -24.2, -23.1, -22.3], "range": [1.7, 1.4, 1.1, 0.9]}, "ωB97M-V_log10_chance_per_collision": [-15.6, -14.1, -13.1, -12.4], "ωB97M-V_limited_at_300_°C_by": "a saddle", "ωB97M-V_tunnelling_factor_at_the_highest_saddle": [2.4, 1.7, 1.4, 1.3]}, "doubts": ["Some of these results are doubtful; see the notes after them."], "notes_on_the_results": {"doubts": ["The pair has a bound form at -131 kJ/mol in ωB97M-V, far under both the free reactants and the products. Unless only a cap holds that, the molecule may stay on the site instead, or react in another way.", "In ωB97X-D3(BJ) RuH(NHSi(OSiH3)3)(chd)(CO)2 has a singlet form at least 35 kJ/mol lower, in which a new C–H bond has formed, so it may not last.", "The product's values are for its lowest isomer, whose new ligands are 157° apart. The path may end in a higher isomer that has them side by side, and no way between the two was sought."]}, "run_times": ["search over shapes, conformers and spins, with the learned potential OrbMol-v2, 2 runs (19 atoms): 65 to 74 s each on 4 vCPUs (AMD EPYC, Intel Xeon).", "ωB97X-D3(BJ) relaxations and vibrations, and single points in four functionals, in PySCF (19 atoms): 1,998 s on 8 vCPUs (AMD EPYC).", "ωB97X-D3(BJ) relaxations and vibrations, and single points in four functionals, in PySCF (19 atoms): 1,183 s on 16 vCPUs (AMD EPYC).", "search over shapes, conformers and spins, with the learned potential OrbMol-v2 (38 atoms): 471 s on 16 vCPUs (AMD EPYC).", "ωB97X-D3(BJ) relaxations and vibrations, and single points in four functionals, in PySCF, 2 runs (38 atoms): 17,769 to 17,912 s each on 32 vCPUs (AMD EPYC, Intel Xeon).", "search for a reaction's path, with the learned potential OrbMol-v2, 3 runs (38 atoms): 2,542 to 2,665 s each on 16 vCPUs (AMD EPYC).", "ωB97X-D3(BJ) saddle search and vibrations, and single points in four functionals, in PySCF (38 atoms): 12,207 s on 32 vCPUs (AMD EPYC).", "ωB97X-D3(BJ) relaxation of a complex, its vibrations, and single points in four functionals, in PySCF (38 atoms): 17,943 s on 32 vCPUs (AMD EPYC)."]}